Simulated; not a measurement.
{"material": "amorphous Si₄₂Y₄₁Ti₉Sc₈ oxynitride with 23% N", "family": "silicate, aluminate and oxynitride glasses", "design": {"Al": 0, "Mg": 0, "Sr": 0, "La": 0, "Y": 41, "Sc": 8, "Ta": 0, "Ti": 9, "nitrogen": 23}, "nominal_atomic_percent": {"Si": 16.32, "Y": 15.93, "Ti": 3.5, "Sc": 3.11, "O": 47.09, "N": 14.06}, "method": "One small cell of this glass, which a learned potential quenched from the melt. r²SCAN in the DFT code relaxed the atoms without spin, in a cell whose volume the potential had set, and HSE06 was run on the result. A gap lies between a cell's highest filled and lowest empty levels at Γ, so tail and defect states count. The formation energy is from the elements' crystals and O₂ and N₂ molecules, with no correction. The quench is many orders of magnitude faster than any real melt's, and the glass has no hydrogen or pores, so a deposited film may be denser or lighter. This composition may crystallise, unmix or lose nitrogen when it is really melted.", "check_against_measurements": "None of these values has been checked against measurements.", "atoms_in_the_cell": {"N": 11, "O": 38, "Sc": 3, "Si": 13, "Ti": 3, "Y": 12}, "shows_crystalline_order": false, "formation_energy_ev_per_atom": -2.942, "r2scan_gap_ev": 3.25, "hse06_gap_ev": 4.344, "relaxation": {"converged": true, "steps": 10, "energy_change_ev": -0.171, "largest_force_left_ev_per_angstrom": 0.056}, "structure_from_the_learned_potential": {"cubic_cell_side_angstrom": 10.141, "positions_angstrom": {"N": [[7.454, 9.232, 9.063], [0.236, 1.796, 1.01], [7.784, 0.466, 4.413], [0.957, 4.451, 5.47], [2.754, 1.768, 9.904], [9.455, 7.047, 4.54], [9.664, 7.563, 9.064], [7.375, 10.0, 1.463], [4.333, 6.673, 2.64], [0.165, 2.441, 3.819], [5.16, 0.436, 9.797]], "O": [[3.36, 9.034, 1.866], [3.159, 2.609, 5.468], [3.447, 0.006, 7.78], [3.172, 5.314, 0.713], [8.023, 1.482, 6.916], [9.148, 8.828, 6.866], [7.999, 3.109, 2.34], [0.433, 4.809, 10.053], [7.411, 1.878, 9.672], [4.541, 2.467, 8.074], [1.884, 7.442, 3.588], [1.194, 7.56, 0.876], [2.464, 4.741, 3.254], [5.182, 4.87, 4.967], [3.993, 8.695, 4.455], [4.689, 3.788, 2.219], [2.339, 1.584, 2.971], [3.093, 5.008, 7.552], [0.715, 10.116, 9.318], [1.798, 6.988, 6.319], [7.152, 5.958, 3.236], [4.519, 7.12, 6.712], [5.117, 7.468, 9.977], [0.591, 2.564, 8.548], [1.424, 10.014, 5.8], [8.238, 3.778, 4.866], [5.537, 1.051, 3.178], [7.374, 6.88, 7.704], [0.281, 9.98, 2.766], [8.838, 7.253, 1.79], [5.872, 9.902, 6.344], [9.633, 4.985, 2.845], [6.458, 8.526, 3.322], [8.34, 4.149, 8.043], [2.768, 7.473, 8.594], [7.59, 5.533, 10.069], [5.946, 4.611, 7.966], [5.958, 2.279, 5.811]], "Sc": [[3.213, 7.384, 0.478], [6.665, 2.643, 7.951], [4.468, 3.88, 6.482]], "Si": [[6.825, 10.116, 3.088], [1.078, 1.489, 9.708], [6.94, 0.883, 5.809], [7.294, 5.396, 8.455], [3.324, 8.01, 3.159], [3.726, 5.093, 2.258], [9.071, 3.541, 3.498], [3.088, 6.599, 7.246], [8.396, 8.182, 8.147], [6.858, 0.344, 10.061], [3.952, 1.158, 8.853], [0.737, 1.398, 2.588], [8.733, 6.35, 3.213]], "Ti": [[1.896, 3.342, 4.328], [10.014, 6.495, 0.331], [0.995, 6.227, 4.737]], "Y": [[3.542, 0.401, 5.557], [5.332, 8.659, 8.189], [2.339, 4.015, 9.341], [3.986, 1.025, 1.665], [9.565, 9.341, 0.825], [5.626, 6.994, 4.71], [6.206, 3.345, 3.75], [6.515, 7.308, 1.414], [9.718, 9.345, 4.781], [9.637, 3.077, 6.546], [8.85, 3.414, 0.29], [1.162, 8.845, 7.652]]}}, "structure_relaxed_by_dft": {"cubic_cell_side_angstrom": 10.141, "positions_angstrom": {"N": [[7.429, 9.227, 9.048], [0.261, 1.786, 1.02], [7.821, 0.451, 4.398], [0.978, 4.424, 5.499], [2.779, 1.819, 9.883], [9.477, 6.984, 4.566], [9.655, 7.61, 9.148], [7.414, 9.99, 1.457], [4.253, 6.687, 2.624], [0.18, 2.466, 3.809], [5.153, 0.408, 9.816]], "O": [[3.323, 9.035, 1.835], [3.184, 2.603, 5.454], [3.433, 10.126, 7.81], [3.141, 5.265, 0.733], [8.035, 1.492, 6.891], [9.156, 8.784, 6.882], [8.009, 3.125, 2.326], [0.413, 4.817, 10.035], [7.393, 1.872, 9.656], [4.587, 2.418, 8.033], [1.812, 7.547, 3.62], [1.247, 7.497, 0.919], [2.347, 4.852, 3.294], [5.138, 4.879, 4.951], [3.976, 8.736, 4.423], [4.565, 3.761, 2.315], [2.35, 1.558, 2.992], [3.107, 4.987, 7.489], [0.782, 10.112, 9.334], [1.829, 6.994, 6.268], [7.142, 5.957, 3.221], [4.513, 7.137, 6.686], [5.117, 7.456, 9.972], [0.563, 2.553, 8.576], [1.406, 10.015, 5.846], [8.248, 3.788, 4.849], [5.572, 1.077, 3.14], [7.384, 6.871, 7.729], [0.281, 9.986, 2.796], [8.856, 7.278, 1.826], [5.878, 9.935, 6.339], [9.64, 5.002, 2.835], [6.439, 8.551, 3.311], [8.328, 4.123, 8.057], [2.75, 7.393, 8.594], [7.585, 5.515, 10.073], [5.948, 4.614, 7.951], [5.986, 2.3, 5.76]], "Sc": [[3.258, 7.339, 0.484], [6.679, 2.64, 7.932], [4.488, 3.849, 6.445]], "Si": [[6.845, 10.128, 3.078], [1.111, 1.493, 9.722], [6.961, 0.892, 5.774], [7.285, 5.385, 8.47], [3.268, 8.046, 3.15], [3.649, 5.095, 2.297], [9.077, 3.55, 3.483], [3.093, 6.585, 7.218], [8.403, 8.167, 8.18], [6.854, 0.332, 10.064], [3.972, 1.152, 8.855], [0.754, 1.396, 2.611], [8.722, 6.344, 3.223]], "Ti": [[1.901, 3.37, 4.346], [10.043, 6.499, 0.39], [1.031, 6.199, 4.682]], "Y": [[3.536, 0.41, 5.576], [5.328, 8.657, 8.185], [2.305, 4.06, 9.296], [3.982, 1.027, 1.677], [9.609, 9.368, 0.846], [5.584, 7.015, 4.674], [6.206, 3.369, 3.726], [6.554, 7.359, 1.385], [9.755, 9.292, 4.789], [9.612, 3.083, 6.539], [8.868, 3.386, 0.263], [1.169, 8.813, 7.679]]}}, "run_times": ["a learned potential's quench at 7 K/ps in LAMMPS, 4 melts to a run, 4 runs (399 atoms): 2,238 to 3,639 s each on 4 vCPUs (AMD EPYC, Intel Xeon).", "a learned potential's quench of 6 small cells in LAMMPS (80 atoms): 216 s on 4 vCPUs (AMD EPYC).", "r²SCAN relaxation, 6 runs (80 to 82 atoms): 39 to 154 s each on 16 vCPUs (AMD EPYC, Intel Xeon).", "r²SCAN single point, 6 runs (80 to 82 atoms): 8 to 14 s each on 16 vCPUs (Intel Xeon).", "HSE06 single point, 6 runs (80 to 82 atoms): 16 to 37 s each on 16 vCPUs (Intel Xeon)."]}